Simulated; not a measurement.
{"material": "P4/mmm K₂PtCl₄(111) on R-3m AgScO₂(01-12)", "family": "junctions of semiconductors and insulators", "design": {"substrate": "AgScO2", "film": "K2PtCl4", "fit": 1}, "method": "One abrupt interface between two stoichiometric slabs in vacuum, at 0 K, with the film strained to the substrate. Indices are on the axes of each space group's standard setting. Each crystal was relaxed beforehand in r²SCAN+rVV10 in VASP. The learned potential PET-MAD ranked its faces and endings, and with D3 chose the arrangement, and but for magnetic metals and some other magnets set the film's thinning and inner displacements and each slab's far face, which DFT holds as they are. r²SCAN+rVV10 in our DFT code (PAW, 480 eV, dipole correction) relaxed up to 6 Å on each side of the interface, and the same atoms of each slab alone, for up to three pairs of endings. The values are those of the pair with the highest work of separation less the cost of its two cuts, which is the potential's less what the bare slabs gain in DFT. Band edges are those of the unstrained bulk crystals in HSE06, plus any spin–orbit shift from r²SCAN in VASP, lined up by the atoms' potentials in each slab's middle, and followed to the interface along any field there.", "check_against_measurements": {"summary": "The valence offsets were compared with published measurements on 103 pairs, whatever face was measured, and the conduction offsets on 40, many of them derived from measured gaps. They were 0.91 and 0.93 eV off (root mean square). Half of the valence offsets were within 0.38 eV, but 19 missed by over 1 eV, and the worst by 3.9 eV. Sorted afterwards, those with a face that is said to be made neutral by a partly filled plane, or with a warning of a field, did no better than predicting no change, and those with a gap of over 6 eV were about 1.2 eV off. The work and the dipole are unchecked. About a fifth of the library was added after this comparison: most of its magnets, ordered alloys and semimetals, every crystal of over 24 atoms, and those with Pr, Nd or a noble gas.", "properties": {"valence offset": {"bar": "missed, with a mean error in a change of 0.92 eV, against a bar of 0.35 and 1.76 for predicting no change", "least_change_taken_as_resolved": "0.95 eV"}, "conduction offset": {"bar": "missed, with a mean error in a change of 0.70 eV, against a bar of 0.35 and 1.42 for predicting no change", "least_change_taken_as_resolved": "0.95 eV"}}}, "known_limit": "Our DFT code often warns that a k-mesh, which is shifted off Γ, lacks the crystal's symmetry. For 107 bulk crystals with that warning, the HSE06 gaps were within 0.1 eV of VASP's. Its effect on the slabs is untested.", "warnings": ["Nothing tests how far the two crystals would react in time, or whether this interface could be grown. Other faces, endings or oxygen contents can give very different values."], "caution": "Some of these results are doubtful; see the notes after them.", "substrate": {"formula": "AgScO2", "space_group": "R-3m", "lattice_lengths_A": [3.199, 3.199, 18.572], "face": "(01-12)", "cells_in_the_ending": 1, "outer_planes_before_relaxing": "O, AgSc at 0.6 Å, O at 1.2 Å, O at 2.7 Å", "on_the_relaxed_bare_face": "each element's outermost atom lies at a depth of 0.0 Å for O, 0.6 Å for Sc and 0.6 Å for Ag", "hse06_gap_eV": 3.52, "r2scan_rvv10_gap_without_spin_orbit_coupling_eV": 2.52, "spin_orbit_coupling_included": true, "bare_ionisation_energy_eV": 6.1, "bare_electron_affinity_eV": 2.58}, "film": {"formula": "K2PtCl4", "space_group": "P4/mmm", "lattice_lengths_A": [6.973, 6.973, 4.049], "face": "(111)", "cells_in_the_ending": 1, "outer_planes_before_relaxing": "Cl, K₂PtCl₂ at 1.5 Å, Cl₂ at 3.0 Å (the cut goes through a plane of Cl₂, and leaves it partly filled, with Cl)", "on_the_relaxed_bare_face": "each element's outermost atom lies at a depth of 0.0 Å for Cl, 1.4 Å for Pt and 1.5 Å for K", "note": "The lattice lengths are the unstrained crystal's, and the bare levels the strained film's.", "hse06_gap_eV": 3.07, "r2scan_rvv10_gap_without_spin_orbit_coupling_eV": 2.06, "spin_orbit_coupling_included": true, "bare_ionisation_energy_eV": 6.41, "bare_electron_affinity_eV": 3.34}, "fit": "2 cells of K₂PtCl₄(111) on 6 of AgScO₂(01-12), with [1-10] along [2-1-10], in 124.0 Å² and 252 atoms; the film is strained by +1.3% and −2.7% in the plane and +0.5% along its normal", "values": {"valence_offset_eV": -0.35, "conduction_offset_eV": -0.8, "work_of_separation_J_per_m2": 0.49, "shortest_distance_across_A": 2.7, "interface_dipole_eV": -0.04, "alignment": "staggered (type II), with the lower conduction edge in K₂PtCl₄ and the higher valence edge in AgScO₂"}, "standard_errors": {}, "definitions": {"valence_offset_eV": "The film's valence edge less the substrate's.", "conduction_offset_eV": "The film's conduction edge less the substrate's.", "work_of_separation_J_per_m2": "The energy to part the interface into two relaxed slabs, with the film still strained.", "shortest_distance_across_A": "The shortest distance between an atom of the substrate and one of the film.", "interface_dipole_eV": "How far joining raises the film's levels against the substrate's, from where a common vacuum level puts them."}, "search": ["the learned potential PET-MAD, with D3's dispersion, relaxed 32 placings, and has a work of separation of 0.58 J/m² for this one", "AgScO₂ ends, before relaxing and in one cell of its face, in O, AgSc at 0.6 Å, O at 1.2 Å, O at 2.7 Å", "K₂PtCl₄ ends, before relaxing and in one cell of its face, in Cl, K₂PtCl₂ at 1.5 Å, Cl₂ at 3.0 Å (the cut goes through a plane of Cl₂, and leaves it partly filled, with Cl)"], "other_endings": [], "bonding": "shortest distance across 2.70 Å (Cl–Ag, the film's atom first); contacts within 1.17 times their covalent radii and 0.7 Å of both atoms' shortest: Cl–Ag 1.6 per nm² at 2.70 Å, K–O 4.8 per nm² at 2.74–2.96 Å, Cl–Sc 1.6 per nm² at 2.91–2.92 Å, Pt–Sc 1.6 per nm² at 3.32 Å, K–Ag 3.2 per nm² at 3.40–3.53 Å, K–Sc 1.6 per nm² at 3.54 Å", "structure": {"cell_A": [[9.598, 0.0, 0.0], [0.0, 12.921, 0.0], [0.0, 0.0, 50.4]], "symbols": "O Ag Sc O O Ag Sc O O Ag Sc O O Ag Sc O O Ag Sc O O Ag Sc O O Ag Sc O O Ag Sc O O Ag Sc O O Ag Sc O O Ag Sc O O Ag Sc O O Ag Sc O O Ag Sc O O Ag Sc O O Ag Sc O O Ag Sc O O Ag Sc O O Ag Sc O O Ag Sc O O Ag Sc O O Ag Sc O O Ag Sc O O Ag Sc O O Ag Sc O O Ag Sc O O Ag Sc O O Ag Sc O O Ag Sc O O Ag Sc O O Ag Sc O O Ag Sc O O Ag Sc O O Ag Sc O O Ag Sc O O Ag Sc O O Ag Sc O O Ag Sc O O Ag Sc O O Ag Sc O O Ag Sc O O Ag Sc O Cl K K Pt Cl Cl Cl Cl K K Pt Cl Cl Cl Cl K K Pt Cl Cl Cl Cl K K Pt Cl Cl Cl Cl K K Pt Cl Cl Cl Cl K K Pt Cl Cl Cl Cl K K Pt Cl Cl Cl Cl K K Pt Cl Cl Cl Cl K K Pt Cl Cl Cl Cl K K Pt Cl Cl Cl Cl K K Pt Cl Cl Cl Cl K K Pt Cl Cl Cl", "substrate_atoms": 168, "positions_from_the_learned_potential_A": [[3.2, 3.62, 6.93], [3.2, 1.65, 7.51], [1.6, 4.68, 7.52], [3.2, 6.08, 7.95], [1.6, 4.47, 9.53], [1.6, 2.49, 10.11], [3.2, 5.76, 10.03], [1.6, 0.5, 10.65], [3.2, 5.27, 12.11], [3.2, 3.29, 12.7], [1.6, 0.06, 12.7], [3.2, 1.31, 13.29], [1.6, 6.06, 14.76], [1.6, 4.08, 15.35], [3.2, 0.85, 15.35], [1.6, 2.1, 15.94], [0.0, 0.4, 17.42], [3.2, 4.88, 18.01], [1.6, 1.65, 18.01], [3.2, 2.9, 18.6], [1.6, 1.2, 20.05], [1.61, 5.66, 20.6], [3.19, 2.42, 20.67], [1.59, 3.68, 21.23], [9.59, 2.02, 22.68], [9.48, 12.83, 22.94], [1.57, 3.36, 23.28], [3.17, 4.51, 23.82], [3.2, 10.08, 6.93], [3.2, 8.11, 7.51], [1.6, 11.14, 7.52], [3.2, 12.54, 7.95], [1.6, 10.93, 9.53], [1.6, 8.95, 10.11], [3.2, 12.22, 10.03], [1.6, 6.96, 10.65], [3.2, 11.73, 12.11], [3.2, 9.75, 12.7], [1.6, 6.52, 12.7], [3.2, 7.77, 13.29], [1.6, 12.52, 14.76], [1.6, 10.54, 15.35], [3.2, 7.31, 15.35], [1.6, 8.56, 15.94], [0.0, 6.86, 17.42], [3.2, 11.34, 18.01], [1.6, 8.11, 18.01], [3.2, 9.36, 18.6], [1.61, 7.65, 20.05], [1.6, 12.13, 20.58], [3.21, 8.88, 20.67], [1.6, 10.15, 21.21], [0.05, 8.46, 22.73], [0.04, 6.43, 23.15], [1.61, 9.88, 23.22], [3.23, 10.97, 23.82], [6.4, 3.62, 6.93], [6.4, 1.65, 7.51], [4.8, 4.68, 7.52], [6.4, 6.08, 7.95], [4.8, 4.47, 9.53], [4.8, 2.49, 10.11], [6.4, 5.76, 10.03], [4.8, 0.5, 10.65], [6.4, 5.27, 12.11], [6.4, 3.29, 12.7], [4.8, 0.06, 12.7], [6.4, 1.31, 13.29], [4.8, 6.06, 14.76], [4.8, 4.08, 15.35], [6.4, 0.85, 15.35], [4.8, 2.1, 15.94], [3.2, 0.4, 17.42], [6.4, 4.88, 18.01], [4.8, 1.65, 18.01], [6.4, 2.9, 18.6], [4.79, 1.19, 20.05], [4.79, 5.67, 20.58], [6.39, 2.4, 20.67], [4.8, 3.69, 21.21], [3.21, 2.05, 22.73], [3.24, 0.0, 23.1], [4.78, 3.42, 23.22], [6.43, 4.43, 23.82], [6.4, 10.08, 6.93], [6.4, 8.11, 7.51], [4.8, 11.14, 7.52], [6.4, 12.54, 7.95], [4.8, 10.93, 9.53], [4.8, 8.95, 10.11], [6.4, 12.22, 10.03], [4.8, 6.96, 10.65], [6.4, 11.73, 12.11], [6.4, 9.75, 12.7], [4.8, 6.52, 12.7], [6.4, 7.77, 13.29], [4.8, 12.52, 14.76], [4.8, 10.54, 15.35], [6.4, 7.31, 15.35], [4.8, 8.56, 15.94], [3.2, 6.86, 17.42], [6.4, 11.34, 18.01], [4.8, 8.11, 18.01], [6.4, 9.36, 18.6], [4.8, 7.66, 20.05], [4.79, 12.12, 20.61], [6.41, 8.89, 20.67], [4.81, 10.14, 21.23], [3.19, 8.51, 22.73], [3.16, 6.46, 23.11], [4.83, 9.83, 23.28], [6.44, 10.96, 23.83], [9.6, 3.62, 6.93], [9.6, 1.65, 7.51], [8.0, 4.68, 7.52], [0.0, 6.08, 7.95], [8.0, 4.47, 9.53], [8.0, 2.49, 10.11], [9.6, 5.76, 10.03], [8.0, 0.5, 10.65], [9.6, 5.27, 12.11], [9.6, 3.29, 12.7], [8.0, 0.06, 12.7], [9.6, 1.31, 13.29], [8.0, 6.06, 14.76], [8.0, 4.08, 15.35], [9.6, 0.85, 15.35], [8.0, 2.1, 15.94], [6.4, 0.4, 17.42], [9.6, 4.88, 18.01], [8.0, 1.65, 18.01], [9.6, 2.9, 18.6], [7.99, 1.18, 20.05], [8.02, 5.63, 20.57], [9.59, 2.43, 20.67], [7.98, 3.66, 21.22], [6.35, 2.0, 22.73], [6.37, 12.9, 23.15], [8.0, 3.3, 23.27], [9.56, 4.5, 23.83], [9.6, 10.08, 6.93], [9.6, 8.11, 7.51], [8.0, 11.14, 7.52], [0.0, 12.54, 7.95], [8.0, 10.93, 9.53], [8.0, 8.95, 10.11], [9.6, 12.22, 10.03], [8.0, 6.96, 10.65], [9.6, 11.73, 12.11], [9.6, 9.75, 12.7], [8.0, 6.52, 12.7], [9.6, 7.77, 13.29], [8.0, 12.52, 14.76], [8.0, 10.54, 15.35], [9.6, 7.31, 15.35], [8.0, 8.56, 15.94], [6.4, 6.86, 17.42], [9.6, 11.34, 18.01], [8.0, 8.11, 18.01], [9.6, 9.36, 18.6], [8.01, 7.64, 20.05], [7.98, 12.1, 20.57], [0.0, 8.86, 20.67], [8.02, 10.12, 21.22], [6.41, 8.48, 22.68], [6.52, 6.37, 22.94], [8.0, 9.76, 23.27], [9.57, 10.89, 23.82], [0.8, 4.12, 43.47], [3.3, 11.92, 41.96], [7.9, 11.93, 41.96], [0.8, 2.32, 42.03], [7.92, 8.75, 42.05], [3.28, 8.75, 42.05], [0.81, 0.44, 40.66], [0.8, 6.72, 40.28], [7.99, 8.13, 38.87], [3.22, 8.13, 38.87], [0.8, 4.91, 38.84], [7.92, 11.37, 38.84], [3.28, 11.36, 38.85], [0.8, 3.09, 37.42], [0.81, 9.32, 37.15], [8.01, 10.73, 35.71], [3.2, 10.74, 35.71], [0.81, 7.51, 35.71], [3.12, 7.53, 35.7], [8.09, 7.48, 35.73], [0.8, 5.69, 34.27], [0.81, 11.92, 34.01], [3.21, 6.87, 32.57], [8.0, 6.88, 32.57], [0.81, 10.11, 32.56], [3.12, 10.13, 32.56], [8.09, 10.08, 32.58], [0.8, 8.29, 31.13], [0.81, 1.6, 30.87], [3.21, 9.52, 29.51], [8.04, 9.51, 29.44], [0.81, 12.72, 29.4], [7.91, 6.31, 29.32], [3.28, 6.24, 29.45], [0.81, 10.9, 27.97], [0.65, 4.26, 27.68], [3.45, 12.02, 26.38], [8.13, 11.97, 26.1], [5.49, 8.86, 26.31], [7.81, 8.78, 25.92], [3.18, 8.88, 26.49], [1.13, 0.41, 25.26], [5.6, 10.59, 43.47], [8.09, 5.46, 41.96], [3.11, 5.47, 41.96], [5.6, 8.78, 42.03], [3.12, 2.29, 42.05], [8.08, 2.29, 42.05], [5.6, 6.9, 40.66], [5.6, 0.26, 40.28], [3.19, 1.67, 38.87], [8.02, 1.67, 38.87], [5.6, 11.37, 38.84], [3.12, 4.91, 38.84], [8.08, 4.9, 38.85], [5.6, 9.55, 37.42], [5.61, 2.86, 37.15], [3.21, 4.27, 35.71], [8.0, 4.28, 35.71], [5.6, 1.05, 35.71], [7.92, 1.07, 35.7], [3.29, 1.02, 35.73], [5.6, 12.15, 34.27], [5.61, 5.46, 34.01], [8.01, 0.41, 32.57], [3.2, 0.42, 32.57], [5.6, 3.65, 32.56], [7.92, 3.67, 32.56], [3.29, 3.62, 32.58], [5.6, 1.83, 31.13], [5.61, 8.06, 30.87], [7.97, 3.05, 29.44], [3.2, 3.06, 29.5], [5.6, 6.26, 29.4], [3.13, 12.71, 29.44], [8.09, 12.77, 29.33], [5.6, 4.44, 27.97], [5.75, 10.72, 27.69], [7.87, 5.51, 26.09], [2.97, 5.55, 26.39], [0.92, 2.4, 26.31], [3.23, 2.41, 26.48], [8.19, 2.32, 25.93], [5.28, 6.88, 25.25]], "relaxed_positions_A": [[3.2, 3.62, 6.93], [3.2, 1.65, 7.51], [1.6, 4.68, 7.52], [3.2, 6.08, 7.95], [1.6, 4.47, 9.53], [1.6, 2.49, 10.11], [3.2, 5.76, 10.03], [1.6, 0.5, 10.65], [3.2, 5.27, 12.11], [3.2, 3.29, 12.7], [1.6, 0.06, 12.7], [3.2, 1.31, 13.29], [1.6, 6.06, 14.76], [1.6, 4.08, 15.35], [3.2, 0.85, 15.35], [1.6, 2.1, 15.94], [0.0, 0.4, 17.42], [3.2, 4.88, 18.01], [1.6, 1.65, 18.01], [3.2, 2.9, 18.6], [1.6, 1.19, 20.05], [1.6, 5.65, 20.61], [3.19, 2.41, 20.68], [1.59, 3.68, 21.24], [9.59, 2.01, 22.69], [9.47, 12.81, 22.93], [1.58, 3.35, 23.27], [3.17, 4.5, 23.82], [3.2, 10.08, 6.93], [3.2, 8.11, 7.51], [1.6, 11.14, 7.52], [3.2, 12.54, 7.95], [1.6, 10.93, 9.53], [1.6, 8.95, 10.11], [3.2, 12.22, 10.03], [1.6, 6.96, 10.65], [3.2, 11.73, 12.11], [3.2, 9.75, 12.7], [1.6, 6.52, 12.7], [3.2, 7.77, 13.29], [1.6, 12.52, 14.76], [1.6, 10.54, 15.35], [3.2, 7.31, 15.35], [1.6, 8.56, 15.94], [0.0, 6.86, 17.42], [3.2, 11.34, 18.01], [1.6, 8.11, 18.01], [3.2, 9.36, 18.6], [1.61, 7.64, 20.05], [1.61, 12.12, 20.59], [3.21, 8.87, 20.68], [1.6, 10.15, 21.21], [0.04, 8.44, 22.73], [0.03, 6.42, 23.14], [1.61, 9.87, 23.22], [3.23, 10.96, 23.82], [6.4, 3.62, 6.93], [6.4, 1.65, 7.51], [4.8, 4.68, 7.52], [6.4, 6.08, 7.95], [4.8, 4.47, 9.53], [4.8, 2.49, 10.11], [6.4, 5.76, 10.03], [4.8, 0.5, 10.65], [6.4, 5.27, 12.11], [6.4, 3.29, 12.7], [4.8, 0.06, 12.7], [6.4, 1.31, 13.29], [4.8, 6.06, 14.76], [4.8, 4.08, 15.35], [6.4, 0.85, 15.35], [4.8, 2.1, 15.94], [3.2, 0.4, 17.42], [6.4, 4.88, 18.01], [4.8, 1.65, 18.01], [6.4, 2.9, 18.6], [4.79, 1.18, 20.05], [4.79, 5.66, 20.59], [6.4, 2.39, 20.67], [4.8, 3.69, 21.21], [3.21, 2.04, 22.73], [3.25, -0.02, 23.08], [4.79, 3.41, 23.22], [6.43, 4.42, 23.83], [6.4, 10.08, 6.93], [6.4, 8.11, 7.51], [4.8, 11.14, 7.52], [6.4, 12.54, 7.95], [4.8, 10.93, 9.53], [4.8, 8.95, 10.11], [6.4, 12.22, 10.03], [4.8, 6.96, 10.65], [6.4, 11.73, 12.11], [6.4, 9.75, 12.7], [4.8, 6.52, 12.7], [6.4, 7.77, 13.29], [4.8, 12.52, 14.76], [4.8, 10.54, 15.35], [6.4, 7.31, 15.35], [4.8, 8.56, 15.94], [3.2, 6.86, 17.42], [6.4, 11.34, 18.01], [4.8, 8.11, 18.01], [6.4, 9.36, 18.6], [4.8, 7.65, 20.05], [4.8, 12.11, 20.61], [6.41, 8.87, 20.67], [4.8, 10.14, 21.24], [3.19, 8.5, 22.73], [3.15, 6.44, 23.08], [4.82, 9.81, 23.27], [6.43, 10.94, 23.84], [9.6, 3.62, 6.93], [9.6, 1.65, 7.51], [8.0, 4.68, 7.52], [0.0, 6.08, 7.95], [8.0, 4.47, 9.53], [8.0, 2.49, 10.11], [9.6, 5.76, 10.03], [8.0, 0.5, 10.65], [9.6, 5.27, 12.11], [9.6, 3.29, 12.7], [8.0, 0.06, 12.7], [9.6, 1.31, 13.29], [8.0, 6.06, 14.76], [8.0, 4.08, 15.35], [9.6, 0.85, 15.35], [8.0, 2.1, 15.94], [6.4, 0.4, 17.42], [9.6, 4.88, 18.01], [8.0, 1.65, 18.01], [9.6, 2.9, 18.6], [7.99, 1.17, 20.05], [8.02, 5.62, 20.57], [9.59, 2.41, 20.67], [7.98, 3.66, 21.22], [6.36, 1.98, 22.73], [6.37, 12.88, 23.14], [8.0, 3.29, 23.27], [9.57, 4.48, 23.84], [9.6, 10.08, 6.93], [9.6, 8.11, 7.51], [8.0, 11.14, 7.52], [0.0, 12.54, 7.95], [8.0, 10.93, 9.53], [8.0, 8.95, 10.11], [9.6, 12.22, 10.03], [8.0, 6.96, 10.65], [9.6, 11.73, 12.11], [9.6, 9.75, 12.7], [8.0, 6.52, 12.7], [9.6, 7.77, 13.29], [8.0, 12.52, 14.76], [8.0, 10.54, 15.35], [9.6, 7.31, 15.35], [8.0, 8.56, 15.94], [6.4, 6.86, 17.42], [9.6, 11.34, 18.01], [8.0, 8.11, 18.01], [9.6, 9.36, 18.6], [8.01, 7.63, 20.05], [7.97, 12.08, 20.57], [0.0, 8.85, 20.67], [8.02, 10.12, 21.22], [6.41, 8.47, 22.69], [6.53, 6.35, 22.93], [8.0, 9.75, 23.27], [9.57, 10.88, 23.83], [0.8, 4.15, 43.49], [3.29, 11.95, 41.98], [7.9, 11.95, 41.97], [0.8, 2.34, 42.05], [7.92, 8.77, 42.06], [3.28, 8.77, 42.06], [0.8, 0.47, 40.67], [0.8, 6.74, 40.29], [7.98, 8.16, 38.88], [3.22, 8.15, 38.88], [0.8, 4.93, 38.85], [7.92, 11.39, 38.85], [3.28, 11.39, 38.86], [0.8, 3.11, 37.43], [0.81, 9.34, 37.17], [8.0, 10.76, 35.73], [3.2, 10.76, 35.72], [0.8, 7.53, 35.72], [3.12, 7.55, 35.71], [8.09, 7.51, 35.74], [0.8, 5.71, 34.28], [0.81, 11.94, 34.02], [3.2, 6.9, 32.58], [8.0, 6.9, 32.58], [0.8, 10.13, 32.58], [3.12, 10.15, 32.57], [8.09, 10.11, 32.6], [0.8, 8.31, 31.14], [0.81, 1.63, 30.88], [3.22, 9.55, 29.52], [8.05, 9.51, 29.43], [0.81, 12.75, 29.42], [7.91, 6.31, 29.35], [3.28, 6.27, 29.47], [0.82, 10.92, 28.0], [0.66, 4.26, 27.73], [3.45, 11.99, 26.35], [8.12, 11.93, 26.06], [5.5, 8.84, 26.37], [7.81, 8.77, 26.0], [3.2, 8.86, 26.53], [1.11, 0.43, 25.27], [5.6, 10.61, 43.49], [8.09, 5.49, 41.98], [3.1, 5.49, 41.97], [5.6, 8.8, 42.05], [3.12, 2.31, 42.06], [8.08, 2.31, 42.06], [5.6, 6.93, 40.67], [5.6, 0.28, 40.29], [3.18, 1.7, 38.88], [8.02, 1.69, 38.88], [5.6, 11.39, 38.85], [3.12, 4.93, 38.85], [8.08, 4.93, 38.86], [5.6, 9.57, 37.43], [5.61, 2.88, 37.17], [3.2, 4.3, 35.73], [8.0, 4.3, 35.72], [5.6, 1.07, 35.72], [7.92, 1.09, 35.71], [3.29, 1.04, 35.74], [5.6, 12.17, 34.28], [5.61, 5.48, 34.02], [8.0, 0.44, 32.58], [3.2, 0.44, 32.58], [5.6, 3.67, 32.58], [7.92, 3.69, 32.57], [3.29, 3.65, 32.6], [5.6, 1.85, 31.14], [5.61, 8.09, 30.88], [7.96, 3.04, 29.43], [3.18, 3.1, 29.53], [5.6, 6.28, 29.42], [3.13, 12.73, 29.46], [8.1, 12.77, 29.37], [5.58, 4.46, 28.0], [5.75, 10.72, 27.73], [7.89, 5.47, 26.06], [2.96, 5.53, 26.35], [0.9, 2.38, 26.37], [3.21, 2.4, 26.53], [8.19, 2.31, 26.01], [5.3, 6.89, 25.27]], "largest_force_eV_per_A": 0.064}, "notes_on_the_results": {"warnings": ["K₂PtCl₄'s bare levels, and so the dipole, are those of its partly filled plane, and may be far from a real surface's. So may the line-up, where the crystals hardly bond."]}, "run_times": ["structure search with the learned potential PET-MAD and D3 (252 atoms): 400 s on 16 vCPUs (AMD EPYC).", "r²SCAN+rVV10 potentials and edges of a bulk crystal in our DFT code, 2 runs (4 to 7 atoms): 5 s each on 16 vCPUs (AMD EPYC).", "HSE06 band edges of a bulk crystal in our DFT code, 2 runs (4 to 7 atoms): 9 to 10 s each on 16 vCPUs (AMD EPYC, Intel Xeon).", "r²SCAN+rVV10 relaxation of a slab in our DFT code, 3 runs (84 to 252 atoms): 138 to 1,762 s each on 16 vCPUs (Intel Xeon).", "r²SCAN+rVV10 single point of a slab in our DFT code, 3 runs (84 to 252 atoms): 78 to 265 s each on 16 vCPUs (AMD EPYC, Intel Xeon)."]}